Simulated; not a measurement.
{"material": "P6₃/mmc MoS₂(0001) on I-42m Cu₂HgSiTe₄(103)", "family": "junctions of semiconductors and insulators", "design": {"substrate": "Cu2HgSiTe4", "film": "MoS2", "fit": 1}, "method": "One abrupt interface between two stoichiometric slabs in vacuum, at 0 K, with the film strained to the substrate. Indices are on the axes of each space group's standard setting. Each crystal was relaxed beforehand in r²SCAN+rVV10 in VASP. The learned potential PET-MAD ranked its faces and endings, and with D3 chose the arrangement, and but for magnetic metals and some other magnets set the film's thinning and inner displacements and each slab's far face, which DFT holds as they are. r²SCAN+rVV10 in our DFT code (PAW, 480 eV, dipole correction) relaxed up to 6 Å on each side of the interface, and the same atoms of each slab alone, for up to three pairs of endings. The values are those of the pair with the highest work of separation less the cost of its two cuts, which is the potential's less what the bare slabs gain in DFT. Band edges are those of the unstrained bulk crystals in HSE06, plus any spin–orbit shift from r²SCAN in VASP, lined up by the atoms' potentials in each slab's middle, and followed to the interface along any field there.", "check_against_measurements": {"summary": "The valence offsets were compared with published measurements on 103 pairs, whatever face was measured, and the conduction offsets on 40, many of them derived from measured gaps. They were 0.91 and 0.93 eV off (root mean square). Half of the valence offsets were within 0.38 eV, but 19 missed by over 1 eV, and the worst by 3.9 eV. Sorted afterwards, those with a face that is said to be made neutral by a partly filled plane, or with a warning of a field, did no better than predicting no change, and those with a gap of over 6 eV were about 1.2 eV off. The work and the dipole are unchecked. About a fifth of the library was added after this comparison: most of its magnets, ordered alloys and semimetals, every crystal of over 24 atoms, and those with Pr, Nd or a noble gas.", "properties": {"valence offset": {"bar": "missed, with a mean error in a change of 0.92 eV, against a bar of 0.35 and 1.76 for predicting no change", "least_change_taken_as_resolved": "0.95 eV"}, "conduction offset": {"bar": "missed, with a mean error in a change of 0.70 eV, against a bar of 0.35 and 1.42 for predicting no change", "least_change_taken_as_resolved": "0.95 eV"}}}, "known_limit": "Our DFT code often warns that a k-mesh, which is shifted off Γ, lacks the crystal's symmetry. For 107 bulk crystals with that warning, the HSE06 gaps were within 0.1 eV of VASP's. Its effect on the slabs is untested.", "warnings": ["Spin–orbit coupling may close or invert Cu₂HgSiTe₄'s gap, which these edges don't allow for, so they may be out by a few tenths of an eV.", "Nothing tests how far the two crystals would react in time, or whether this interface could be grown. Other faces, endings or oxygen contents can give very different values."], "caution": "Some of these results are doubtful; see the notes after them.", "substrate": {"formula": "Cu2HgSiTe4", "space_group": "I-42m", "lattice_lengths_A": [6.121, 6.121, 11.793], "face": "(103)", "cells_in_the_ending": 1, "outer_planes_before_relaxing": "Cu, Te at 0.4 Å, Hg at 0.8 Å, Te at 1.3 Å", "on_the_relaxed_bare_face": "each element's outermost atom lies at a depth of 0.0 Å for Te, 0.8 Å for Cu, 1.1 Å for Hg and 2.2 Å for Si", "hse06_gap_eV": 0.69, "r2scan_rvv10_gap_without_spin_orbit_coupling_eV": 0.3, "spin_orbit_coupling_included": true, "bare_ionisation_energy_eV": 4.96, "bare_electron_affinity_eV": 4.27}, "film": {"formula": "MoS2", "space_group": "P6_3/mmc", "lattice_lengths_A": [3.175, 3.175, 12.402], "face": "(0001)", "cells_in_the_ending": 1, "outer_planes_before_relaxing": "S, Mo at 1.6 Å", "on_the_relaxed_bare_face": "each element's outermost atom lies at a depth of 0.0 Å for S and 1.6 Å for Mo", "note": "The lattice lengths are the unstrained crystal's, and the bare levels the strained film's.", "hse06_gap_eV": 1.45, "r2scan_rvv10_gap_without_spin_orbit_coupling_eV": 1.01, "spin_orbit_coupling_included": true, "bare_ionisation_energy_eV": 5.62, "bare_electron_affinity_eV": 4.17}, "fit": "8 cells of MoS₂(0001) on 1 of Cu₂HgSiTe₄(103), with [11-20] along [010], in 66.8 Å² and 152 atoms; the film is strained by −0.8% and −3.6% in the plane and +1.7% along its normal", "values": {"valence_offset_eV": -0.76, "conduction_offset_eV": -0.01, "work_of_separation_J_per_m2": 0.28, "shortest_distance_across_A": 2.28, "interface_dipole_eV": -0.1, "alignment": "between types I and II, as the two conduction edges are nearly level"}, "standard_errors": {}, "definitions": {"valence_offset_eV": "The film's valence edge less the substrate's.", "conduction_offset_eV": "The film's conduction edge less the substrate's.", "work_of_separation_J_per_m2": "The energy to part the interface into two relaxed slabs, with the film still strained.", "shortest_distance_across_A": "The shortest distance between an atom of the substrate and one of the film.", "interface_dipole_eV": "How far joining raises the film's levels against the substrate's, from where a common vacuum level puts them."}, "search": ["the learned potential PET-MAD, with D3's dispersion, relaxed 32 placings of 2 pairs of endings, and has a work of separation of 0.32 J/m² for this one", "Cu₂HgSiTe₄ ends, before relaxing and in one cell of its face, in Cu, Te at 0.4 Å, Hg at 0.8 Å, Te at 1.3 Å", "MoS₂ ends, before relaxing and in one cell of its face, in S, Mo at 1.6 Å"], "other_endings": ["in the same DFT with Cu₂HgSiTe₄ ending in Te, Si at 0.6 Å, CuTe at 1.3 Å, Te at 1.8 Å, which ranks 0.06 J/m² behind: valence offset −0.34 eV, conduction offset +0.42 eV, dipole +0.19 eV and work of separation 0.21 J/m², with a bare ionisation energy of 5.09 eV for Cu₂HgSiTe₄ and S–Te nearest across (its joined cell's furthest atom, of Si, moved 0.91 Å)"], "bonding": "shortest distance across 2.28 Å (S–Cu, the film's atom first); contacts within 1.17 times their covalent radii and 0.7 Å of both atoms' shortest: S–Cu 1.5 per nm² at 2.28 Å", "structure": {"cell_A": [[6.121, 0.0, 0.0], [-3.061, 10.912, 0.0], [0.0, 0.0, 60.48]], "symbols": "Te Si Te Cu Te Hg Te Cu Te Si Te Cu Te Hg Te Cu Te Si Te Cu Te Hg Te Cu Te Si Te Cu Te Hg Te Cu Te Si Te Cu Te Hg Te Cu Te Si Te Cu Te Hg Te Cu Te Si Te Cu Te Hg Te Cu S Mo S S Mo S S Mo S S Mo S S Mo S S Mo S S Mo S S Mo S S Mo S S Mo S S Mo S S Mo S S Mo S S Mo S S Mo S S Mo S S Mo S S Mo S S Mo S S Mo S S Mo S S Mo S S Mo S S Mo S S Mo S S Mo S S Mo S S Mo S S Mo S S Mo S S Mo S S Mo S", "substrate_atoms": 56, "positions_from_the_learned_potential_A": [[1.31, 1.28, 6.73], [-2.62, 10.26, 7.87], [-1.53, 8.1, 7.54], [3.49, 6.19, 8.76], [4.92, 4.15, 8.37], [3.11, 2.07, 8.77], [1.56, 10.51, 9.37], [-0.13, 8.55, 9.66], [1.35, 6.49, 10.01], [0.01, 4.39, 10.55], [1.43, 2.37, 11.11], [-0.01, 0.27, 11.36], [-1.43, 9.26, 11.77], [3.06, 6.98, 12.2], [4.72, 4.72, 12.65], [3.06, 2.82, 13.03], [4.46, 0.69, 13.27], [-0.0, 9.56, 13.86], [1.4, 7.52, 14.44], [0.0, 5.39, 14.68], [1.66, 3.48, 15.06], [0.0, 1.22, 15.51], [-1.4, 9.88, 15.96], [3.06, 7.97, 16.34], [4.46, 5.84, 16.58], [3.06, 3.8, 17.17], [4.46, 1.75, 17.75], [-0.0, 10.54, 17.99], [1.66, 8.63, 18.37], [0.0, 6.37, 18.82], [1.66, 4.11, 19.27], [0.0, 2.2, 19.65], [1.4, 0.08, 19.89], [3.06, 8.95, 20.47], [-1.66, 6.9, 21.06], [3.06, 4.78, 21.3], [4.72, 2.87, 21.68], [3.06, 0.61, 22.13], [1.66, 9.26, 22.58], [0.0, 7.35, 22.95], [1.4, 5.23, 23.19], [0.0, 3.19, 23.78], [1.41, 1.15, 24.35], [3.03, 9.95, 24.64], [-1.42, 8.01, 24.95], [3.03, 5.77, 25.51], [4.66, 3.46, 25.84], [2.88, 1.62, 26.42], [1.34, 10.42, 26.52], [0.01, 8.29, 27.04], [1.38, 6.26, 27.77], [0.45, 3.93, 27.38], [1.92, 2.41, 28.64], [0.48, 0.16, 28.22], [-1.31, 8.7, 29.1], [2.83, 7.17, 29.64], [1.09, 7.76, 53.75], [2.62, 6.84, 52.17], [1.09, 7.76, 50.6], [2.63, 6.84, 47.55], [1.1, 7.76, 45.98], [2.63, 6.84, 44.4], [1.1, 7.75, 41.25], [2.63, 6.83, 39.67], [1.1, 7.75, 38.1], [2.61, 6.83, 35.05], [1.08, 7.75, 33.49], [2.63, 6.86, 31.87], [2.62, 5.03, 53.75], [4.15, 4.11, 52.17], [2.62, 5.03, 50.6], [4.16, 4.11, 47.55], [2.63, 5.03, 45.98], [4.16, 4.11, 44.4], [2.63, 5.02, 41.25], [4.16, 4.11, 39.67], [2.63, 5.02, 38.1], [4.14, 4.12, 35.06], [2.61, 5.02, 33.46], [4.16, 4.09, 31.91], [-1.97, 7.76, 53.75], [-0.44, 6.84, 52.17], [-1.97, 7.76, 50.6], [-0.43, 6.84, 47.55], [-1.96, 7.76, 45.98], [-0.43, 6.84, 44.4], [-1.96, 7.75, 41.25], [-0.43, 6.83, 39.67], [-1.96, 7.75, 38.1], [-0.44, 6.83, 35.07], [-1.97, 7.75, 33.49], [-0.44, 6.83, 31.92], [-0.44, 5.03, 53.75], [1.09, 4.11, 52.17], [-0.44, 5.03, 50.6], [1.1, 4.11, 47.55], [-0.43, 5.03, 45.98], [1.1, 4.11, 44.4], [-0.43, 5.02, 41.25], [1.1, 4.11, 39.67], [-0.43, 5.02, 38.1], [1.09, 4.12, 35.06], [-0.44, 5.02, 33.49], [1.08, 4.09, 31.91], [1.09, 2.3, 53.75], [2.62, 1.38, 52.17], [1.09, 2.3, 50.6], [2.63, 1.38, 47.55], [1.1, 2.3, 45.98], [2.63, 1.38, 44.4], [1.1, 2.29, 41.25], [2.63, 1.38, 39.67], [1.1, 2.29, 38.1], [2.61, 1.39, 35.09], [1.08, 2.29, 33.5], [2.62, 1.36, 31.94], [4.15, 2.3, 53.75], [5.68, 1.38, 52.17], [4.15, 2.3, 50.6], [5.69, 1.38, 47.55], [4.16, 2.3, 45.98], [5.69, 1.38, 44.4], [4.16, 2.29, 41.25], [5.69, 1.38, 39.67], [4.16, 2.29, 38.1], [5.67, 1.39, 35.09], [4.15, 2.29, 33.5], [5.67, 1.37, 31.93], [2.62, 10.48, 53.75], [-1.97, 9.57, 52.17], [2.62, 10.49, 50.6], [-1.96, 9.57, 47.55], [2.63, 10.49, 45.98], [-1.96, 9.57, 44.4], [2.63, 10.48, 41.25], [-1.96, 9.56, 39.67], [2.63, 10.48, 38.1], [-1.98, 9.55, 35.1], [2.6, 10.49, 33.54], [-1.99, 9.59, 31.98], [-0.44, 10.48, 53.75], [1.09, 9.57, 52.17], [-0.44, 10.49, 50.6], [1.1, 9.57, 47.55], [-0.43, 10.49, 45.98], [1.1, 9.57, 44.4], [-0.43, 10.48, 41.25], [1.1, 9.56, 39.67], [-0.43, 10.48, 38.1], [1.08, 9.54, 35.1], [-0.44, 10.48, 33.53], [1.08, 9.58, 31.94]], "relaxed_positions_A": [[1.31, 1.28, 6.73], [-2.62, 10.26, 7.87], [-1.53, 8.1, 7.54], [3.49, 6.19, 8.76], [4.92, 4.15, 8.37], [3.11, 2.07, 8.77], [1.56, 10.51, 9.37], [-0.13, 8.55, 9.66], [1.35, 6.49, 10.01], [0.01, 4.39, 10.55], [1.43, 2.37, 11.11], [-0.01, 0.27, 11.36], [-1.43, 9.26, 11.77], [3.06, 6.98, 12.2], [4.72, 4.72, 12.65], [3.06, 2.82, 13.03], [4.46, 0.69, 13.27], [0.0, 9.56, 13.86], [1.4, 7.52, 14.44], [0.0, 5.39, 14.68], [1.66, 3.48, 15.06], [0.0, 1.22, 15.51], [-1.4, 9.88, 15.96], [3.06, 7.97, 16.34], [4.46, 5.84, 16.58], [3.06, 3.8, 17.17], [4.46, 1.75, 17.75], [0.0, 10.54, 17.99], [1.66, 8.63, 18.37], [0.0, 6.37, 18.82], [1.66, 4.11, 19.27], [0.0, 2.2, 19.65], [1.4, 0.08, 19.89], [3.06, 8.95, 20.47], [-1.66, 6.9, 21.06], [3.06, 4.78, 21.3], [4.72, 2.87, 21.68], [3.06, 0.61, 22.13], [1.66, 9.26, 22.58], [0.0, 7.35, 22.95], [1.4, 5.23, 23.19], [0.0, 3.19, 23.78], [1.41, 1.15, 24.36], [3.04, 9.95, 24.63], [-1.42, 8.0, 24.95], [3.05, 5.74, 25.47], [4.68, 3.45, 25.87], [2.89, 1.62, 26.4], [1.33, 10.4, 26.49], [0.02, 8.27, 27.02], [1.41, 6.24, 27.77], [0.44, 3.95, 27.42], [1.88, 2.36, 28.62], [0.4, 0.15, 28.18], [-1.29, 8.72, 29.1], [2.89, 7.18, 29.61], [1.08, 7.78, 53.84], [2.6, 6.86, 52.26], [1.07, 7.78, 50.68], [2.62, 6.86, 47.64], [1.08, 7.78, 46.06], [2.62, 6.86, 44.49], [1.08, 7.77, 41.34], [2.61, 6.85, 39.76], [1.08, 7.77, 38.18], [2.62, 6.83, 35.04], [1.1, 7.76, 33.47], [2.64, 6.86, 31.85], [2.61, 5.05, 53.84], [4.13, 4.13, 52.26], [2.6, 5.05, 50.68], [4.15, 4.13, 47.64], [2.62, 5.05, 46.06], [4.15, 4.13, 44.49], [2.62, 5.04, 41.34], [4.15, 4.13, 39.76], [2.61, 5.04, 38.18], [4.15, 4.13, 35.05], [2.62, 5.03, 33.45], [4.16, 4.1, 31.89], [-1.99, 7.78, 53.84], [-0.46, 6.86, 52.26], [-1.99, 7.78, 50.68], [-0.44, 6.86, 47.64], [-1.98, 7.78, 46.06], [-0.45, 6.86, 44.49], [-1.98, 7.77, 41.34], [-0.45, 6.85, 39.76], [-1.98, 7.77, 38.18], [-0.43, 6.84, 35.06], [-1.96, 7.76, 33.49], [-0.43, 6.84, 31.91], [-0.46, 5.05, 53.84], [1.07, 4.13, 52.26], [-0.46, 5.05, 50.68], [1.09, 4.13, 47.64], [-0.45, 5.05, 46.06], [1.09, 4.13, 44.49], [-0.45, 5.04, 41.34], [1.08, 4.13, 39.76], [-0.45, 5.04, 38.18], [1.1, 4.12, 35.05], [-0.44, 5.03, 33.48], [1.09, 4.1, 31.89], [1.08, 2.32, 53.84], [2.6, 1.4, 52.26], [1.07, 2.32, 50.68], [2.62, 1.4, 47.64], [1.08, 2.32, 46.06], [2.62, 1.4, 44.49], [1.08, 2.31, 41.34], [2.61, 1.4, 39.76], [1.08, 2.31, 38.18], [2.62, 1.4, 35.09], [1.09, 2.3, 33.49], [2.63, 1.37, 31.93], [4.14, 2.32, 53.84], [5.66, 1.4, 52.26], [4.13, 2.32, 50.68], [5.68, 1.4, 47.64], [4.15, 2.32, 46.06], [5.68, 1.4, 44.49], [4.15, 2.31, 41.34], [5.68, 1.4, 39.76], [4.15, 2.31, 38.18], [5.68, 1.41, 35.09], [4.15, 2.31, 33.49], [5.68, 1.37, 31.92], [2.61, 10.5, 53.84], [-1.99, 9.59, 52.26], [2.6, 10.51, 50.68], [-1.98, 9.59, 47.64], [2.62, 10.51, 46.06], [-1.98, 9.59, 44.49], [2.62, 10.5, 41.34], [-1.98, 9.58, 39.76], [2.61, 10.5, 38.18], [-1.97, 9.56, 35.1], [2.61, 10.5, 33.54], [-1.99, 9.6, 31.98], [-0.46, 10.5, 53.84], [1.07, 9.59, 52.26], [-0.46, 10.51, 50.68], [1.09, 9.59, 47.64], [-0.45, 10.51, 46.06], [1.09, 9.59, 44.49], [-0.45, 10.5, 41.34], [1.08, 9.58, 39.76], [-0.45, 10.5, 38.18], [1.09, 9.55, 35.09], [-0.44, 10.49, 33.52], [1.09, 9.6, 31.93]], "largest_force_eV_per_A": 0.079}, "notes_on_the_results": {"warnings": ["Alone, the slab of Cu₂HgSiTe₄ has rearranged, moving an atom of Cu by 1.2 Å. Its bare levels are that slab's, and the work is measured against it."]}, "run_times": ["structure search with the learned potential PET-MAD and D3 (152 atoms): 261 s on 16 vCPUs (AMD EPYC).", "r²SCAN+rVV10 potentials and edges of a bulk crystal in our DFT code, 2 runs (6 to 8 atoms): 5 to 10 s each on 16 vCPUs (AMD EPYC, Intel Xeon).", "HSE06 band edges of a bulk crystal in our DFT code, 2 runs (6 to 8 atoms): 6 to 24 s each on 16 vCPUs (AMD EPYC).", "r²SCAN+rVV10 relaxation of a slab in our DFT code, 5 runs (56 to 152 atoms): 71 to 933 s each on 16 vCPUs (AMD EPYC, Intel Xeon).", "r²SCAN+rVV10 single point of a slab in our DFT code, 5 runs (56 to 152 atoms): 50 to 342 s each on 16 vCPUs (Intel Xeon)."]}